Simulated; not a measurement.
{"formula": "CoVSe4", "space_group": "Pmn2_1", "property": "Bader charges", "method": {"name": "r²SCAN+rVV10, with Bader's analysis of the density", "program": "our DFT code", "known_error": "In our tests on over 100 crystals, our DFT code's and VASP's mean charges of an element differed by 0.01 e in the median, and by about 0.3 e at most, in perchlorates, where our DFT code's match a calculation with all the electrons."}, "notes": ["Sites are numbered by element in the order of the structure's list, and are given only where an element's atoms differ by 0.05 e or more.", "A Bader charge is not an oxidation state: in a salt it's usually smaller, and in an alloy it also counts how the atoms share the space.", "Our own script averages the atoms' charges, and gives any maximum of the density on a bond between two like atoms of a non-metal or metalloid to those atoms.", "Electrons between the atoms, as in an electride, count as an atom's unless the density has a maximum there.", "The remaining notes are on the crystal's structure and ground state.", "Without a U, r²SCAN+rVV10 can turn an insulating sulfide or selenide with moments into a metal, as r²SCAN did GaV₄S₈ in our tests, though most such metals had no gap in HSE06 either.", "r²SCAN+rVV10 can give a metal moments that are too large, or that the real one lacks, and can choose the wrong order."], "caution": "The crystal's structure or ground state is in some doubt; see the notes after the results.", "values": {"mean_charges_e": {"Co": 0.47, "V": 1.4, "Se": -0.47}, "charges_of_unlike_sites_e": {"Se1": -0.21, "Se2": -0.58, "Se3": -0.63, "Se4": -0.57, "Se5": -0.63, "Se6": -0.46, "Se7": -0.21, "Se8": -0.47}, "mean_basin_volumes_Å3": {"Co": 10.0, "V": 9.3, "Se": 24.2}}, "structure": {"cell": {"a": 3.372, "b": 11.495, "c": 12.006}, "sites": [["Co", "2a", 0, 0.0356, 0], ["Co", "2a", 0, 0.2393, 0.4964], ["V", "2a", 0, 0.5536, 0.0024], ["V", "2a", 0, 0.7564, 0.4962], ["Se", "2a", 0, 0.0599, 0.3982], ["Se", "2a", 0, 0.1818, 0.8616], ["Se", "2a", 0, 0.357, 0.1092], ["Se", "2a", 0, 0.3847, 0.6368], ["Se", "2a", 0, 0.5596, 0.3914], ["Se", "2a", 0, 0.6978, 0.8669], ["Se", "2a", 0, 0.8563, 0.0977], ["Se", "2a", 0, 0.9029, 0.6299]], "relaxed_in": "r²SCAN+rVV10", "starting_structure": "a guess, made by putting other elements into a known structure and scaling its cell"}, "ground_state": {"method": "r²SCAN+rVV10", "program": "our DFT code", "energy_above_hull_meV_per_atom": 21, "magnetic_order": "ferromagnetic", "kind_of_order_is_decided_in_this_method": false}, "notes_on_the_results": {"notes": ["The remaining notes are on the crystal's structure and ground state.", "The magnetic order is undecided, since the lowest states are too close to rank with confidence."]}, "run_times": {"this_property": ["Our DFT code, r²SCAN+rVV10 single point with Bader charges (24 atoms, 180 k-points, spin-polarised): 4.7 min on 16 vCPUs (AMD EPYC)."]}}